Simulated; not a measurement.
{"material": "C2/m Ga₄GeO₈(001) on I4/mmm Ba₂SnO₄(001)", "family": "junctions of semiconductors and insulators", "design": {"substrate": "Ba2SnO4", "film": "Ga4GeO8", "fit": 1}, "method": "One abrupt interface between two stoichiometric slabs in vacuum, at 0 K, with the film strained to the substrate. Indices are on the axes of each space group's standard setting. Each crystal was relaxed beforehand in r²SCAN+rVV10 in VASP. The learned potential PET-MAD ranked its faces and endings, and with D3 chose the arrangement, and but for magnetic metals and some other magnets set the film's thinning and inner displacements and each slab's far face, which DFT holds as they are. r²SCAN+rVV10 in our DFT code (PAW, 480 eV, dipole correction) relaxed up to 6 Å on each side of the interface, and the same atoms of each slab alone, for up to three pairs of endings. The values are those of the pair with the highest work of separation less the cost of its two cuts, which is the potential's less what the bare slabs gain in DFT. Band edges are those of the unstrained bulk crystals in HSE06, plus any spin–orbit shift from r²SCAN in VASP, lined up by the atoms' potentials in each slab's middle, and followed to the interface along any field there.", "check_against_measurements": {"summary": "The valence offsets were compared with published measurements on 103 pairs, whatever face was measured, and the conduction offsets on 40, many of them derived from measured gaps. They were 0.91 and 0.93 eV off (root mean square). Half of the valence offsets were within 0.38 eV, but 19 missed by over 1 eV, and the worst by 3.9 eV. Sorted afterwards, those with a face that is said to be made neutral by a partly filled plane, or with a warning of a field, did no better than predicting no change, and those with a gap of over 6 eV were about 1.2 eV off. The work and the dipole are unchecked. About a fifth of the library was added after this comparison: most of its magnets, ordered alloys and semimetals, every crystal of over 24 atoms, and those with Pr, Nd or a noble gas.", "properties": {"valence offset": {"bar": "missed, with a mean error in a change of 0.92 eV, against a bar of 0.35 and 1.76 for predicting no change", "least_change_taken_as_resolved": "0.95 eV"}, "conduction offset": {"bar": "missed, with a mean error in a change of 0.70 eV, against a bar of 0.35 and 1.42 for predicting no change", "least_change_taken_as_resolved": "0.95 eV"}}}, "known_limit": "Our DFT code often warns that a k-mesh, which is shifted off Γ, lacks the crystal's symmetry. For 107 bulk crystals with that warning, the HSE06 gaps were within 0.1 eV of VASP's. Its effect on the slabs is untested.", "warnings": ["Nothing tests how far the two crystals would react in time, or whether this interface could be grown. Other faces, endings or oxygen contents can give very different values."], "caution": "Some of these results are doubtful; see the notes after them.", "substrate": {"formula": "Ba2SnO4", "space_group": "I4/mmm", "lattice_lengths_A": [4.144, 4.144, 13.277], "face": "(001)", "cells_in_the_ending": 1, "outer_planes_before_relaxing": "BaO, SnO₂ at 2.1 Å", "on_the_relaxed_bare_face": "each element's outermost atom lies at a depth of 0.0 Å for O, 0.1 Å for Ba and 2.0 Å for Sn", "hse06_gap_eV": 4.42, "r2scan_rvv10_gap_without_spin_orbit_coupling_eV": 3.47, "spin_orbit_coupling_included": true, "bare_ionisation_energy_eV": 4.86, "bare_electron_affinity_eV": 0.44}, "film": {"formula": "Ga4GeO8", "space_group": "C2/m", "lattice_lengths_A": [12.183, 3.007, 9.402], "face": "(001)", "cells_in_the_ending": 1, "outer_planes_before_relaxing": "O, Ga at 0.8 Å, GaO at 1.3 Å, O at 1.9 Å", "on_the_relaxed_bare_face": "each element's outermost atom lies at a depth of 0.0 Å for O, 1.0 Å for Ga and 3.6 Å for Ge", "note": "The lattice lengths are the unstrained crystal's, and the bare levels the strained film's.", "hse06_gap_eV": 4.25, "r2scan_rvv10_gap_without_spin_orbit_coupling_eV": 3.02, "spin_orbit_coupling_included": true, "bare_ionisation_energy_eV": 9.4, "bare_electron_affinity_eV": 5.15}, "fit": "4 cells of Ga₄GeO₈(001) on 4 of Ba₂SnO₄(001), with [010] along [1-10], in 68.7 Å² and 240 atoms; the film is strained by −2.6% and −3.8% in the plane and +2.5% along its normal", "values": {"valence_offset_eV": -2.12, "conduction_offset_eV": -2.3, "work_of_separation_J_per_m2": 1.07, "shortest_distance_across_A": 1.8, "interface_dipole_eV": 2.42, "alignment": "staggered (type II), with the lower conduction edge in Ga₄GeO₈ and the higher valence edge in Ba₂SnO₄"}, "standard_errors": {}, "definitions": {"valence_offset_eV": "The film's valence edge less the substrate's.", "conduction_offset_eV": "The film's conduction edge less the substrate's.", "work_of_separation_J_per_m2": "The energy to part the interface into two relaxed slabs, with the film still strained.", "shortest_distance_across_A": "The shortest distance between an atom of the substrate and one of the film.", "interface_dipole_eV": "How far joining raises the film's levels against the substrate's, from where a common vacuum level puts them."}, "search": ["the learned potential PET-MAD, with D3's dispersion, relaxed 32 placings, and has a work of separation of 0.71 J/m² for this one", "Ba₂SnO₄ ends, before relaxing and in one cell of its face, in BaO, SnO₂ at 2.1 Å", "Ga₄GeO₈ ends, before relaxing and in one cell of its face, in O, Ga at 0.8 Å, GaO at 1.3 Å, O at 1.9 Å"], "other_endings": [], "bonding": "shortest distance across 1.80 Å (Ga–O, the film's atom first); contacts within 1.17 times their covalent radii and 0.7 Å of both atoms' shortest: Ga–O 1.5 per nm² at 1.80 Å, O–Ba 10.2 per nm² at 2.67–3.21 Å, Ga–Ba 5.8 per nm² at 3.69–3.71 Å", "structure": {"cell_A": [[4.144, 4.144, 0.0], [-8.288, 8.288, 0.0], [0.0, 0.0, 56.0]], "symbols": "O Ba Sn O O Ba O O Ba Sn O O Ba O O Ba Sn O O Ba O O Ba Sn O O Ba O O Ba Sn O O Ba O O Ba Sn O O Ba O O Ba Sn O O Ba O O Ba Sn O O Ba O O Ba Sn O O Ba O O Ba Sn O O Ba O O Ba Sn O O Ba O O Ba Sn O O Ba O O Ga O Ga O O Ge O O Ga O Ga O O Ga O Ga O O Ge O O Ga O Ga O O Ga O Ga O O Ge O O Ga O Ga O O Ga O Ga O O Ge O O Ga O Ga O O Ga O Ga O O Ge O O Ga O Ga O O Ga O Ga O O Ge O O Ga O Ga O O Ga O Ga O O Ge O O Ga O Ga O O Ga O Ga O O Ge O O Ga O Ga O O Ga O Ga O O Ge O O Ga O Ga O O Ga O Ga O O Ge O O Ga O Ga O O Ga O Ga O O Ge O O Ga O Ga O O Ga O Ga O O Ge O O Ga O Ga O", "substrate_atoms": 84, "positions_from_the_learned_potential_A": [[-0.0, 8.29, 6.6], [-2.07, 6.22, 6.69], [-0.0, 8.29, 8.64], [-2.07, 4.14, 8.64], [-4.15, 6.22, 8.64], [-2.08, 6.22, 10.58], [-4.14, 4.15, 10.7], [-2.07, 6.22, 13.2], [-4.14, 4.14, 13.33], [-2.07, 6.22, 15.27], [-4.14, 6.22, 15.27], [-2.07, 4.14, 15.27], [-0.0, 8.29, 17.22], [-2.07, 6.22, 17.34], [-4.1, 4.1, 19.83], [-2.06, 6.2, 19.99], [-0.02, 8.3, 21.92], [-2.08, 4.14, 21.98], [-4.15, 6.22, 21.8], [-2.08, 6.22, 23.9], [-4.28, 4.28, 23.94], [-4.15, 8.29, 6.6], [-6.22, 6.22, 6.69], [-4.15, 8.29, 8.64], [-2.07, 8.29, 8.64], [-4.15, 10.36, 8.64], [-2.08, 10.36, 10.58], [-4.14, 8.29, 10.7], [-6.22, 6.22, 13.2], [-4.14, 8.29, 13.33], [-6.22, 6.22, 15.27], [-4.14, 10.36, 15.27], [-2.07, 8.29, 15.27], [-4.14, 8.29, 17.22], [-6.22, 6.22, 17.34], [-4.18, 8.32, 19.8], [-2.08, 10.36, 19.98], [-4.13, 8.28, 21.88], [-2.07, 8.29, 21.8], [-4.14, 10.36, 21.93], [-2.14, 10.43, 23.9], [-4.07, 8.21, 23.91], [4.14, 4.15, 6.6], [-6.22, 10.36, 6.69], [4.14, 4.14, 8.64], [-6.22, 8.29, 8.64], [-0.0, 2.07, 8.64], [2.07, 2.07, 10.58], [-0.0, 0.0, 10.7], [2.07, 2.07, 13.2], [0.0, 0.0, 13.33], [2.07, 2.07, 15.27], [0.0, 2.07, 15.27], [-6.22, 8.29, 15.27], [4.14, 4.14, 17.22], [2.07, 2.07, 17.34], [-4.11, 12.39, 19.8], [-6.21, 10.35, 19.98], [4.13, 4.15, 21.87], [-6.21, 8.29, 21.92], [-0.0, 2.07, 21.78], [-6.17, 10.3, 23.91], [-0.08, 0.08, 23.88], [-0.0, 4.15, 6.6], [-2.07, 2.07, 6.69], [-0.0, 4.14, 8.64], [2.07, 4.14, 8.64], [-0.0, 6.22, 8.64], [2.07, 6.22, 10.58], [-0.0, 4.15, 10.7], [-2.07, 2.07, 13.2], [0.0, 4.14, 13.33], [-2.07, 2.07, 15.27], [0.0, 6.22, 15.27], [2.07, 4.14, 15.27], [-0.0, 4.14, 17.22], [-2.07, 2.07, 17.34], [-0.06, 4.2, 19.82], [2.05, 6.24, 19.99], [0.01, 4.13, 21.91], [2.07, 4.14, 21.78], [-0.0, 6.22, 21.98], [2.08, 6.19, 23.88], [0.13, 4.02, 23.94], [0.13, 8.1, 49.4], [-0.87, 9.11, 48.34], [-2.18, 10.42, 48.69], [-4.0, 10.16, 48.42], [-1.8, 7.97, 47.25], [0.8, 7.43, 46.53], [-0.96, 7.13, 45.78], [-0.69, 8.93, 45.22], [-0.5, 6.66, 44.04], [-1.22, 9.47, 43.59], [-2.98, 9.17, 43.41], [0.9, 7.34, 42.91], [-0.42, 8.66, 42.11], [-3.07, 11.31, 41.55], [-1.28, 7.45, 40.75], [-2.58, 8.72, 40.25], [-2.28, 10.48, 40.07], [0.12, 8.12, 39.63], [-2.78, 11.0, 38.37], [0.55, 7.67, 37.89], [-1.3, 7.45, 37.41], [-4.18, 10.34, 36.16], [-1.79, 7.97, 35.71], [-1.49, 9.74, 35.53], [-2.79, 11.02, 35.03], [-0.99, 7.16, 34.23], [-3.64, 9.81, 33.66], [0.22, 8.02, 32.87], [-1.09, 9.29, 32.37], [-2.85, 8.99, 32.19], [-0.54, 6.72, 31.65], [-3.39, 9.54, 30.55], [-2.08, 4.09, 29.99], [0.36, 7.87, 29.1], [-2.29, 10.51, 28.49], [-0.02, 8.25, 27.13], [-1.88, 8.06, 27.01], [-3.2, 9.35, 27.41], [1.12, 7.11, 26.34], [-5.05, 11.21, 49.4], [2.23, 3.93, 48.34], [0.93, 5.24, 48.69], [-0.89, 4.98, 48.42], [1.31, 2.79, 47.25], [-4.38, 10.54, 46.53], [-6.14, 10.24, 45.78], [2.42, 3.75, 45.22], [-5.68, 9.77, 44.04], [1.89, 4.29, 43.59], [0.12, 3.99, 43.41], [-4.28, 10.45, 42.91], [2.69, 3.48, 42.11], [0.04, 6.13, 41.55], [1.83, 2.27, 40.75], [0.52, 3.54, 40.25], [0.83, 5.31, 40.07], [-5.06, 11.23, 39.63], [0.33, 5.82, 38.37], [-4.63, 10.78, 37.89], [1.81, 2.28, 37.41], [-1.07, 5.16, 36.16], [1.31, 2.79, 35.71], [1.62, 4.56, 35.53], [0.32, 5.84, 35.03], [-6.17, 10.27, 34.23], [-0.54, 4.63, 33.66], [-4.96, 11.13, 32.87], [2.02, 4.11, 32.37], [0.26, 3.81, 32.19], [-5.72, 9.81, 31.65], [-0.3, 4.38, 30.58], [-3.12, 11.34, 29.99], [-4.88, 11.01, 29.2], [0.8, 5.24, 28.51], [3.03, 3.13, 27.37], [1.22, 2.87, 26.97], [-0.11, 4.2, 27.29], [-4.22, 10.37, 26.34], [-1.94, 6.03, 49.4], [-2.95, 7.04, 48.34], [-4.25, 8.34, 48.69], [-6.07, 8.09, 48.42], [-3.87, 5.9, 47.25], [-1.27, 5.36, 46.53], [-3.04, 5.06, 45.78], [-2.76, 6.85, 45.22], [-2.57, 4.59, 44.04], [-3.29, 7.4, 43.59], [-5.06, 7.09, 43.41], [-1.18, 5.27, 42.91], [-2.49, 6.59, 42.11], [-5.14, 9.23, 41.55], [-3.35, 5.37, 40.75], [-4.66, 6.65, 40.25], [-4.35, 8.41, 40.07], [-1.95, 6.05, 39.63], [-4.85, 8.93, 38.37], [-1.52, 5.6, 37.89], [-3.37, 5.38, 37.41], [-6.25, 8.27, 36.16], [-3.87, 5.9, 35.71], [-3.56, 7.67, 35.53], [-4.86, 8.95, 35.03], [-3.06, 5.09, 34.23], [-5.72, 7.74, 33.66], [-1.85, 5.95, 32.87], [-3.16, 7.22, 32.37], [-4.92, 6.92, 32.19], [-2.63, 4.63, 31.65], [-5.46, 7.47, 30.55], [-0.01, 6.16, 29.99], [-1.8, 5.88, 29.29], [-4.3, 8.39, 28.51], [-2.22, 6.3, 27.52], [-3.98, 5.96, 27.02], [-5.26, 7.28, 27.43], [-1.22, 5.3, 26.42], [-7.12, 9.14, 49.4], [0.16, 1.86, 48.34], [-1.14, 3.16, 48.69], [1.18, 7.06, 48.42], [3.38, 4.86, 47.25], [-6.45, 8.47, 46.53], [-4.07, 12.31, 45.78], [0.35, 1.67, 45.22], [-3.61, 11.84, 44.04], [-0.18, 2.22, 43.59], [2.2, 6.06, 43.41], [-6.36, 8.37, 42.91], [0.62, 1.41, 42.11], [-2.03, 4.05, 41.55], [3.9, 4.34, 40.75], [2.6, 5.61, 40.25], [-1.24, 3.23, 40.07], [-7.13, 9.16, 39.63], [-1.74, 3.75, 38.37], [-6.7, 8.71, 37.89], [3.88, 4.35, 37.41], [1.0, 7.23, 36.16], [3.39, 4.87, 35.71], [-0.45, 2.49, 35.53], [-1.75, 3.77, 35.03], [-4.1, 12.34, 34.23], [1.54, 6.7, 33.66], [-7.03, 9.06, 32.87], [-0.05, 2.04, 32.37], [2.33, 5.88, 32.19], [-3.66, 11.89, 31.64], [1.8, 6.43, 30.53], [-5.18, 9.26, 29.99], [-6.92, 8.95, 29.19], [-1.16, 3.29, 28.51], [0.96, 1.05, 27.36], [3.29, 4.94, 27.1], [2.02, 6.21, 27.61], [-6.26, 8.3, 26.34]], "relaxed_positions_A": [[-0.0, 8.29, 6.6], [-2.07, 6.22, 6.69], [-0.0, 8.29, 8.64], [-2.07, 4.14, 8.64], [-4.15, 6.22, 8.64], [-2.08, 6.22, 10.58], [-4.14, 4.15, 10.7], [-2.07, 6.22, 13.2], [-4.14, 4.14, 13.33], [-2.07, 6.22, 15.27], [-4.14, 6.22, 15.27], [-2.07, 4.14, 15.27], [0.0, 8.29, 17.22], [-2.07, 6.22, 17.34], [-4.09, 4.09, 19.87], [-2.08, 6.21, 19.99], [-0.03, 8.31, 21.93], [-2.13, 4.17, 22.15], [-4.16, 6.19, 21.9], [-2.17, 6.3, 23.93], [-4.45, 4.44, 24.22], [-4.15, 8.29, 6.6], [-6.22, 6.22, 6.69], [-4.15, 8.29, 8.64], [-2.07, 8.29, 8.64], [-4.15, 10.36, 8.64], [-2.08, 10.36, 10.58], [-4.14, 8.29, 10.7], [-6.22, 6.22, 13.2], [-4.14, 8.29, 13.33], [-6.22, 6.22, 15.27], [-4.14, 10.36, 15.27], [-2.07, 8.29, 15.27], [-4.14, 8.29, 17.22], [-6.22, 6.22, 17.34], [-4.14, 8.28, 19.85], [-2.08, 10.37, 19.98], [-4.15, 8.29, 21.91], [-2.06, 8.29, 21.9], [-4.16, 10.37, 21.9], [-2.29, 10.57, 23.94], [-4.12, 8.25, 23.92], [4.14, 4.15, 6.6], [-6.22, 10.36, 6.69], [4.14, 4.14, 8.64], [-6.22, 8.29, 8.64], [-0.0, 2.07, 8.64], [2.07, 2.07, 10.58], [-0.0, 0.0, 10.7], [2.07, 2.07, 13.2], [0.0, 0.0, 13.33], [2.07, 2.07, 15.27], [0.0, 2.07, 15.27], [-6.22, 8.29, 15.27], [4.14, 4.14, 17.22], [2.07, 2.07, 17.34], [-4.11, 12.39, 19.79], [-6.22, 10.36, 19.97], [4.11, 4.17, 21.84], [-6.23, 8.3, 21.9], [-0.03, 2.09, 21.75], [-6.16, 10.29, 23.95], [-0.08, 0.07, 23.85], [-0.0, 4.15, 6.6], [-2.07, 2.07, 6.69], [-0.0, 4.14, 8.64], [2.07, 4.14, 8.64], [-0.0, 6.22, 8.64], [2.07, 6.22, 10.58], [-0.0, 4.15, 10.7], [-2.07, 2.07, 13.2], [0.0, 4.14, 13.33], [-2.07, 2.07, 15.27], [0.0, 6.22, 15.27], [2.07, 4.14, 15.27], [0.0, 4.14, 17.22], [-2.07, 2.07, 17.34], [-0.15, 4.29, 19.91], [2.03, 6.25, 19.98], [-0.01, 4.15, 21.98], [2.05, 4.17, 21.76], [-0.03, 6.27, 22.15], [2.19, 6.09, 23.89], [0.19, 3.94, 23.98], [0.2, 8.04, 49.34], [-0.8, 9.05, 48.27], [-2.11, 10.35, 48.62], [-3.93, 10.1, 48.35], [-1.73, 7.91, 47.18], [0.87, 7.37, 46.46], [-0.89, 7.07, 45.72], [-0.62, 8.86, 45.15], [-0.43, 6.6, 43.97], [-1.15, 9.41, 43.53], [-2.91, 9.1, 43.35], [0.97, 7.28, 42.84], [-0.35, 8.6, 42.05], [-3.0, 11.24, 41.48], [-1.21, 7.38, 40.69], [-2.51, 8.66, 40.19], [-2.21, 10.42, 40.01], [0.19, 8.06, 39.56], [-2.71, 10.94, 38.3], [0.62, 7.61, 37.82], [-1.23, 7.39, 37.35], [-4.11, 10.28, 36.09], [-1.72, 7.91, 35.64], [-1.42, 9.68, 35.46], [-2.72, 10.96, 34.96], [-0.92, 7.1, 34.17], [-3.57, 9.75, 33.6], [0.29, 7.96, 32.81], [-1.01, 9.23, 32.3], [-2.78, 8.93, 32.12], [-0.46, 6.64, 31.64], [-3.32, 9.49, 30.49], [-2.06, 4.05, 29.93], [0.43, 7.81, 29.21], [-2.25, 10.48, 28.4], [-0.1, 8.36, 25.99], [-1.87, 8.04, 26.79], [-3.14, 9.3, 27.31], [1.16, 7.06, 26.15], [-4.98, 11.15, 49.34], [2.3, 3.87, 48.27], [1.0, 5.17, 48.62], [-0.82, 4.92, 48.35], [1.38, 2.73, 47.18], [-4.31, 10.48, 46.46], [-6.07, 10.18, 45.72], [2.49, 3.68, 45.15], [-5.61, 9.7, 43.97], [1.96, 4.23, 43.53], [0.19, 3.92, 43.35], [-4.21, 10.38, 42.84], [2.76, 3.42, 42.05], [0.11, 6.06, 41.48], [1.9, 2.2, 40.69], [0.6, 3.48, 40.19], [0.9, 5.24, 40.01], [-4.99, 11.17, 39.56], [0.4, 5.76, 38.3], [-4.56, 10.72, 37.82], [1.88, 2.21, 37.35], [-1.0, 5.1, 36.09], [1.38, 2.73, 35.64], [1.69, 4.5, 35.46], [0.39, 5.78, 34.96], [-6.1, 10.21, 34.17], [-0.47, 4.57, 33.6], [-4.89, 11.07, 32.81], [2.09, 4.05, 32.3], [0.33, 3.75, 32.12], [-5.64, 9.74, 31.61], [-0.26, 4.35, 30.52], [-3.05, 11.28, 29.91], [-4.82, 10.96, 29.17], [0.8, 5.23, 28.43], [3.05, 3.14, 27.35], [1.25, 2.84, 26.92], [-0.09, 4.19, 27.2], [-4.2, 10.37, 26.3], [-1.87, 5.97, 49.34], [-2.88, 6.98, 48.27], [-4.18, 8.28, 48.62], [-6.0, 8.03, 48.35], [-3.8, 5.83, 47.18], [-1.2, 5.3, 46.46], [-2.97, 5.0, 45.72], [-2.69, 6.79, 45.15], [-2.5, 4.52, 43.97], [-3.22, 7.34, 43.53], [-4.99, 7.03, 43.35], [-1.11, 5.2, 42.84], [-2.42, 6.53, 42.05], [-5.07, 9.17, 41.48], [-3.28, 5.31, 40.69], [-4.58, 6.59, 40.19], [-4.28, 8.35, 40.01], [-1.88, 5.99, 39.56], [-4.78, 8.86, 38.3], [-1.45, 5.54, 37.82], [-3.3, 5.32, 37.35], [-6.18, 8.21, 36.09], [-3.79, 5.84, 35.64], [-3.49, 7.61, 35.46], [-4.79, 8.89, 34.96], [-2.99, 5.03, 34.17], [-5.65, 7.67, 33.6], [-1.78, 5.89, 32.81], [-3.09, 7.16, 32.3], [-4.85, 6.85, 32.12], [-2.54, 4.56, 31.64], [-5.4, 7.41, 30.49], [0.05, 6.16, 29.93], [-1.77, 5.86, 29.24], [-4.26, 8.35, 28.42], [-2.19, 6.29, 27.47], [-3.94, 5.97, 26.8], [-5.21, 7.23, 27.33], [-1.21, 5.29, 26.32], [-7.05, 9.08, 49.34], [0.23, 1.8, 48.27], [-1.07, 3.1, 48.62], [1.25, 7.0, 48.35], [3.45, 4.8, 47.18], [-6.38, 8.41, 46.46], [-4.0, 12.25, 45.72], [0.42, 1.61, 45.15], [-3.53, 11.78, 43.97], [-0.11, 2.16, 43.53], [2.27, 6.0, 43.35], [-6.28, 8.31, 42.84], [0.69, 1.35, 42.05], [-1.96, 3.99, 41.48], [3.97, 4.28, 40.69], [2.67, 5.55, 40.19], [-1.17, 3.17, 40.01], [-7.06, 9.1, 39.56], [-1.67, 3.68, 38.3], [-6.63, 8.65, 37.82], [3.95, 4.29, 37.35], [1.07, 7.17, 36.09], [3.46, 4.8, 35.64], [-0.38, 2.43, 35.46], [-1.68, 3.71, 34.96], [-4.03, 12.28, 34.17], [1.61, 6.64, 33.6], [-6.96, 8.99, 32.81], [0.02, 1.98, 32.3], [2.4, 5.82, 32.12], [-3.57, 11.81, 31.6], [1.9, 6.34, 30.49], [-5.11, 9.21, 29.92], [-6.87, 8.91, 29.16], [-1.14, 3.29, 28.43], [0.96, 1.04, 27.34], [3.29, 4.95, 27.09], [1.95, 6.29, 27.54], [-6.26, 8.29, 26.3]], "largest_force_eV_per_A": 0.077}, "notes_on_the_results": {"warnings": ["The joined cell has rearranged, moving an atom of Ga in Ga₄GeO₈ by 1.8 Å, and another search could end elsewhere."]}, "run_times": ["structure search with the learned potential PET-MAD and D3 (240 atoms): 747 s on 16 vCPUs (AMD EPYC).", "r²SCAN+rVV10 potentials and edges of a bulk crystal in our DFT code, 2 runs (7 to 13 atoms): 5 to 10 s each on 16 vCPUs (AMD EPYC, Intel Xeon).", "HSE06 band edges of a bulk crystal in our DFT code, 2 runs (7 to 13 atoms): 8 to 13 s each on 16 vCPUs (Intel Xeon).", "r²SCAN+rVV10 relaxation of a slab in our DFT code, 3 runs (84 to 240 atoms): 53 to 2,757 s each on 16 vCPUs (AMD EPYC, Intel Xeon).", "r²SCAN+rVV10 single point of a slab in our DFT code, 3 runs (84 to 240 atoms): 51 to 447 s each on 16 vCPUs (Intel Xeon)."]}